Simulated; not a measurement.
{"formula": "La2ScRhO6", "space_group": "P2_1/c", "property": "phonon spectrum", "method": {"name": "harmonic phonons by finite displacements in r²SCAN", "program": "The DFT code for the forces and phonopy 4.13 for the interpolation, with our own scripts for the force constants and sums", "known_error": "In our tests of r²SCAN on insulators without moments, the highest optical frequency at Γ, without any longitudinal shift, was typically 1.3% from the measured one (91 crystals) and the entropy at 298 K 1.2% (62), with nine in ten within about 6 and 4%, but one soft polar mode was 30% too low."}, "notes": ["The force constants are from frozen waves at 8 distinct wavevectors, on a superlattice that is at least 11 Å across.", "The LO–TO splitting is from Born charges and ε∞ found by perturbation theory with r²SCAN.", "The sums over the modes are given whether or not the crystal survives to each temperature, and leave out anharmonicity and thermal expansion.", "An instability between the calculated wavevectors could be missed, as could a weak one to a uniform strain.", "The Debye temperature is that of a Debye spectrum with the same mean frequency, and can lie far from the usual one, which rests on the sound waves.", "The dispersion's lines are in the reciprocal axes of the conventional cell, and run from Γ up to the wave that doubles the primitive cell. A point with * is interpolated, which is least sure for the lowest branches, and can make a real mode imaginary. At ζ = 0 the longitudinal modes have their shift for that direction.", "Wavevectors q are in the reciprocal axes of the conventional cell.", "The remaining notes are on the crystal's structure and ground state.", "In our tests on compounds of Rh, Ir, Pd, Pt or Au with oxygen or a halogen, the gap in r²SCAN was typically 30 to 50% narrower than HSE06's, which may itself be too wide."], "values": {"has_imaginary_modes": false, "highest_frequency_cm-1": 688, "optical_frequencies_at_gamma_cm-1": [81, 93, 99, 114, 118, 127, 129, 140, 145, 149, 150, 155, 156, 157, 171, 195, 198, 209, 250, 252, 267, 268, 269, 289, 292, 308, 309, 318, 318, 319, 325, 331, 336, 349, 356, 356, 371, 373, 376, 382, 382, 387, 426, 458, 463, 516, 519, 531, 534, 534, 545, 593, 593, 598, 647, 680, 685], "frequencies_at_zone_boundary_cm-1": {"q = (0, 0, 1/2)": [60, 60, 65, 65, 107, 107, 110, 110, 129, 129, 136, 136, 147, 147, 150, 150, 186, 186, 211, 211, 221, 221, 258, 258, 281, 281, 286, 286, 302, 302, 308, 308, 324, 324, 334, 334, 346, 346, 364, 364, 378, 378, 393, 393, 442, 442, 454, 454, 518, 518, 533, 533, 579, 579, 594, 594, 662, 662, 683, 683], "q = (1/2, 1/2, 1/2)": [67, 67, 79, 79, 98, 98, 103, 103, 112, 112, 143, 143, 150, 150, 165, 165, 197, 197, 198, 198, 222, 222, 257, 257, 265, 265, 281, 281, 283, 283, 323, 323, 328, 328, 343, 343, 353, 353, 360, 360, 374, 374, 389, 389, 456, 456, 460, 460, 526, 526, 533, 533, 546, 546, 596, 596, 645, 645, 680, 680], "q = (1/2, 1/2, 0)": [73, 73, 78, 78, 95, 95, 100, 100, 118, 118, 132, 132, 173, 173, 178, 178, 188, 188, 194, 194, 212, 212, 252, 252, 267, 267, 282, 282, 292, 292, 313, 313, 331, 331, 339, 339, 352, 352, 359, 359, 377, 377, 383, 383, 453, 453, 465, 465, 529, 529, 539, 539, 563, 563, 597, 597, 654, 654, 678, 678], "q = (0, 1/2, 0)": [76, 76, 87, 87, 100, 100, 110, 110, 118, 118, 126, 126, 149, 149, 180, 180, 194, 194, 203, 203, 214, 214, 260, 260, 273, 273, 280, 280, 294, 294, 314, 314, 324, 324, 336, 336, 341, 341, 360, 360, 383, 383, 387, 387, 446, 446, 466, 466, 534, 534, 539, 539, 582, 582, 595, 595, 661, 661, 681, 681], "q = (1/2, 0, 1/2)": [77, 77, 86, 86, 96, 96, 110, 110, 115, 115, 134, 134, 154, 154, 176, 176, 190, 190, 203, 203, 215, 215, 242, 242, 256, 256, 286, 286, 298, 298, 306, 306, 329, 329, 334, 334, 349, 349, 357, 357, 376, 376, 385, 385, 458, 458, 477, 477, 531, 531, 542, 542, 585, 585, 590, 590, 663, 663, 682, 682], "q = (1/2, 0, 0)": [78, 87, 92, 96, 97, 103, 103, 107, 114, 115, 121, 132, 163, 172, 177, 179, 188, 191, 200, 214, 214, 215, 240, 250, 258, 260, 275, 280, 289, 297, 307, 308, 317, 319, 337, 341, 342, 349, 354, 360, 363, 373, 384, 389, 460, 470, 476, 481, 536, 537, 545, 545, 587, 588, 596, 598, 666, 672, 681, 682], "q = (0, 1/2, 1/2)": [79, 79, 89, 89, 89, 89, 105, 105, 114, 114, 138, 138, 175, 175, 185, 185, 189, 189, 204, 204, 216, 216, 255, 255, 267, 267, 280, 280, 298, 298, 311, 311, 324, 324, 328, 328, 344, 344, 362, 362, 369, 369, 392, 392, 457, 457, 462, 462, 538, 538, 541, 541, 592, 592, 597, 597, 667, 667, 681, 681]}, "dispersion_cm-1": {"(ζ, 0, 0)": {"ζ = 0": [0, 0, 0, 81, 93, 99, 114, 118, 127, 129, 143, 145, 150, 155, 156, 157, 171, 192, 195, 198, 209, 250, 252, 267, 269, 270, 289, 296, 308, 309, 318, 319, 322, 325, 336, 343, 349, 356, 356, 372, 373, 376, 382, 387, 425, 441, 458, 463, 516, 519, 531, 533, 545, 593, 593, 598, 647, 667, 680, 685], "ζ = 1/4*": [53, 62, 88, 89, 91, 92, 107, 118, 121, 130, 132, 136, 157, 161, 165, 166, 173, 188, 192, 205, 214, 227, 243, 258, 266, 266, 287, 298, 304, 307, 310, 314, 323, 325, 331, 333, 337, 344, 363, 366, 375, 378, 384, 387, 445, 460, 463, 471, 525, 527, 537, 543, 568, 592, 593, 597, 657, 666, 679, 688], "ζ = 1/2": [78, 87, 92, 96, 97, 103, 103, 107, 114, 115, 121, 132, 163, 172, 177, 179, 188, 191, 200, 214, 214, 215, 240, 250, 258, 260, 275, 280, 289, 297, 307, 308, 317, 319, 337, 341, 342, 349, 354, 360, 363, 373, 384, 389, 460, 470, 476, 481, 536, 537, 545, 545, 587, 588, 596, 598, 666, 672, 681, 682]}, "(0, ζ, 0)": {"ζ = 0": [0, 0, 0, 81, 93, 99, 116, 118, 127, 129, 140, 145, 149, 152, 156, 157, 171, 192, 195, 200, 209, 250, 252, 268, 269, 269, 292, 292, 308, 309, 318, 319, 319, 326, 331, 349, 356, 356, 371, 373, 374, 376, 382, 382, 411, 426, 458, 465, 519, 531, 533, 534, 543, 593, 593, 598, 647, 663, 680, 685], "ζ = 1/4*": [46, 54, 69, 85, 97, 103, 110, 114, 123, 128, 129, 137, 145, 160, 164, 172, 177, 189, 197, 199, 208, 232, 264, 265, 270, 278, 284, 294, 294, 305, 311, 314, 320, 329, 332, 339, 349, 349, 361, 368, 378, 383, 386, 387, 430, 433, 465, 465, 531, 533, 536, 540, 545, 593, 593, 600, 651, 663, 679, 686], "ζ = 1/2": [76, 76, 87, 87, 100, 100, 110, 110, 118, 118, 126, 126, 149, 149, 180, 180, 194, 194, 203, 203, 214, 214, 260, 260, 273, 273, 280, 280, 294, 294, 314, 314, 324, 324, 336, 336, 341, 341, 360, 360, 383, 383, 387, 387, 446, 446, 466, 466, 534, 534, 539, 539, 582, 582, 595, 595, 661, 661, 681, 681]}, "(0, 0, ζ)": {"ζ = 0": [0, 0, 0, 81, 93, 99, 114, 119, 127, 129, 145, 149, 150, 153, 155, 156, 171, 191, 195, 198, 209, 250, 252, 267, 269, 273, 289, 292, 308, 310, 318, 318, 319, 325, 336, 342, 349, 356, 357, 373, 376, 382, 382, 387, 421, 429, 458, 463, 516, 519, 533, 534, 545, 593, 593, 598, 647, 665, 680, 685], "ζ = 1/4*": [31, 34, 69, 81, 85, 96, 115, 119, 124, 128, 141, 147, 148, 150, 151, 156, 176, 192, 199, 209, 210, 243, 251, 258, 273, 282, 285, 295, 300, 307, 314, 316, 320, 328, 332, 340, 346, 350, 359, 371, 374, 378, 390, 390, 429, 436, 453, 464, 517, 519, 533, 533, 556, 592, 593, 596, 652, 665, 681, 686], "ζ = 1/2": [60, 60, 65, 65, 107, 107, 110, 110, 129, 129, 136, 136, 147, 147, 150, 150, 186, 186, 211, 211, 221, 221, 258, 258, 281, 281, 286, 286, 302, 302, 308, 308, 324, 324, 334, 334, 346, 346, 364, 364, 378, 378, 393, 393, 442, 442, 454, 454, 518, 518, 533, 533, 579, 579, 594, 594, 662, 662, 683, 683]}}, "density_of_states": {"bin_width_cm-1": 40, "percent_of_modes": [0, 4, 11, 7, 9, 6, 8, 9, 11, 8, 0, 6, 0, 7, 6, 0, 4, 3]}, "mean_frequency_cm-1": 320, "mean_frequency_by_element_cm-1": {"La": 126, "Sc": 306, "Rh": 249, "O": 398}, "debye_temperature_of_the_mean_frequency_K": 613, "widest_gap_cm-1": 45, "branch_groups": [{"branches": 44, "range_cm-1": [0, 393], "kinetic_energy_percent": {"O": 48, "La": 27, "Sc": 12, "Rh": 12}}, {"branches": 4, "range_cm-1": [411, 481], "kinetic_energy_percent": {"O": 89}}, {"branches": 8, "range_cm-1": [516, 600], "kinetic_energy_percent": {"O": 92}}, {"branches": 4, "range_cm-1": [645, 688], "kinetic_energy_percent": {"O": 94}}], "zero_point_energy_meV_per_atom": 59.4, "vibrational_free_energy_meV_per_atom": {"50 K": 59, "100 K": 57, "200 K": 47, "298 K": 29, "600 K": -64, "1000 K": -244}, "vibrational_entropy_J_per_K_mol_atoms": {"50 K": 1.5, "100 K": 5.5, "200 K": 14.1, "298 K": 21.4, "600 K": 36.8, "1000 K": 49.1}, "isochoric_heat_capacity_J_per_K_mol_atoms": {"50 K": 3.3, "100 K": 8.7, "200 K": 16.3, "298 K": 20.0, "600 K": 23.5, "1000 K": 24.4}, "isochoric_specific_heat_at_298_K_J_per_g_K": 0.383, "mean_on_site_force_constant_N_per_m": {"La": 171, "Sc": 277, "Rh": 476, "O": 173}, "rms_displacement_along_one_axis_at_298_K_Å": {"La": 0.074, "Sc": 0.063, "Rh": 0.052, "O": 0.083}, "rms_displacement_along_one_axis_at_0_K_Å": {"La": 0.034, "Sc": 0.038, "Rh": 0.029, "O": 0.057}, "rms_displacement_by_axis_at_298_K_Å": {"La": {"a": 0.074, "b": 0.074, "c": 0.074}, "Sc": {"a": 0.063, "b": 0.063, "c": 0.064}, "Rh": {"a": 0.053, "b": 0.052, "c": 0.052}, "O": {"a": 0.082, "b": 0.085, "c": 0.083}}}, "structure": {"cell": {"a": 5.618, "b": 5.716, "c": 9.741, "beta": 124.95}, "sites": [["La", "4e", 0.2611, 0.0455, 0.7507], ["Sc", "2a", 0, 0, 0], ["Rh", "2d", 0.5, 0, 0.5], ["O", "4e", 0.1636, 0.0239, 0.2518], ["O", "4e", 0.255, 0.7062, 0.0472], ["O", "4e", 0.3422, 0.2083, 0.0461]], "relaxed_in": "r²SCAN", "starting_structure": "a guess, made by putting other elements into another crystal's structure, and relaxing or resizing it with learned potentials"}, "ground_state": {"method": "r²SCAN", "program": "dft", "energy_above_hull_meV_per_atom": 0, "magnetic_order": "none"}, "notes_on_the_results": {"notes": ["The optical frequencies at Γ are without the shift of the longitudinal modes, which takes none above the highest.", "The zone's boundary is listed only where a wave doubles the cell. The softest mode there has 66% of its kinetic energy on La, 14% on O and 13% on Rh, and moves the atoms mostly along a. La moves furthest."]}, "run_times": {"this_property": ["r²SCAN single point (20 atoms, 96 k-points): 27 s on 4 vCPUs (AMD EPYC).", "r²SCAN single point, 144 runs: from 11 s (20 atoms, 96 k-points) to 62 s (40 atoms, 48 k-points) on 16 vCPUs (AMD EPYC), summing to 93 min.", "r²SCAN DFPT permittivity and Born charges with their ground state (20 atoms, 60 k-points, further k-points of its own for the field's response): 43 s on 16 vCPUs (AMD EPYC).", "phonopy, phonon spectrum and thermal properties from given force constants (20 atoms): 6 s on 4 vCPUs (AMD EPYC).", "phonopy, phonon density of states from given force constants (20 atoms): 3 s on 4 vCPUs (AMD EPYC).", "phonopy, phonon dispersion from given force constants (20 atoms): 2 s on 4 vCPUs (AMD EPYC).", "Together these used 25 vCPU-hours."]}}